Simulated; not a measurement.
{"material": "P-3m1 HfTe₂(0001) on Cmcm TlI(010)", "family": "metals on semiconductors and insulators", "design": {"substrate": "TlI", "film": "HfTe2", "fit": 1}, "method": "One abrupt interface between two stoichiometric slabs in vacuum, at 0 K, with the film strained to the substrate. Indices are on the axes of each space group's standard setting. Each crystal was relaxed beforehand in r²SCAN+rVV10 in VASP. The learned potential PET-MAD ranked its faces and endings, and with D3 chose the arrangement, and but for magnetic metals and some other magnets set the film's thinning and inner displacements and each slab's far face, which DFT holds as they are. r²SCAN+rVV10 in our DFT code (PAW, 480 eV, dipole correction) relaxed up to 6 Å on each side of the interface, and the same atoms of each slab alone, for up to three pairs of endings. The values are those of the pair with the highest work of separation less the cost of its two cuts, which is the potential's less what the bare slabs gain in DFT. Band edges are those of the unstrained bulk crystals in HSE06, plus any spin–orbit shift, lined up by the atoms' potentials in each slab's middle, and followed to the interface along any field there. The spin–orbit shifts of TlI are HSE06's own, on that build. They're how far the whole zone's edges move, against the mean potential, when the coupling is turned on.", "check_against_measurements": {"summary": "The barriers were compared with published measurements on 249 pairs, whatever face was measured and with a pair's two barriers related by its measured gap, and were 0.45 eV off for electrons and 0.53 for holes (root mean square), with the largest misses on wide gaps. Their differences between two substrates under one metal beat predicting none, though for electrons only narrowly without the gaps of over 5 eV, but those between two metals on one substrate didn't: they were 0.44 eV off against 0.38, though 70% of those measured at 0.2 eV or more had the right sign. The works were compared with those of 62 pairs, mostly from liquid drops on ceramics or glass and then raised by 28% (the median by which the solid metals' calculated surface energies exceed their liquids' measured surface tensions), and were 0.76 J/m² too high on average, most of all on nitrides, SiC and diamond, and their differences were worse than predicting none (1.04 against 0.54 J/m²). The dipole is unchecked. Where two metals' barriers were calculated to differ by 0.65 eV or more, the measured difference was typically a third of that, so a ranking of metals is the calculation's, and may not hold in real contacts. The 25 electron barriers that were calculated at 0.6 eV or less, with 1.5 eV or more for holes, were 0.5 eV too low on average. About a fifth of the library was added after this comparison: most of its magnets, ordered alloys and semimetals, every crystal of over 24 atoms, and those with Pr, Nd or a noble gas. Eleven electron barriers with those metals, seven of them Cr's, were then 0.77 eV off, or 0.43 without Cr on BN, which was 2.2 eV too low. Three more were stopped unfinished.", "properties": {"electron barrier": {"bar": "missed, with an error in a change of substrate of 0.63 eV, against a bar of 0.40 and 1.31 for predicting no change", "least_change_taken_as_resolved": "0.65 eV"}, "hole barrier": {"bar": "missed, with an error in a change of substrate of 0.80 eV, against a bar of 0.40 and 1.71 for predicting no change", "least_change_taken_as_resolved": "0.8 eV"}}, "failed": {"a barrier's change between two metals on one substrate": "an error of 0.44 eV, against a bar of 0.40 and 0.38 for predicting no change", "work of separation": "an error in a change of 1.04 J/m², against a bar of 0.45 and 0.54 for predicting no change"}}, "known_limit": "Against measurements of liquid metals on crystals with a gap, this method's works of separation did worse than predicting no change. They are those of ideal, clean faces, and can be many times the measured ones, above all on diamond, SiC and nitrides. Our DFT code often warns that a k-mesh, which is shifted off Γ, lacks the crystal's symmetry. For 107 bulk crystals with that warning, the HSE06 gaps were within 0.1 eV of VASP's. Its effect on the slabs is untested.", "warnings": ["Nothing tests how far the two crystals would react in time, or whether this interface could be grown. Other faces, endings or oxygen contents can give very different values."], "caution": "Some of these results are doubtful; see the notes after them.", "substrate": {"formula": "TlI", "space_group": "Cmcm", "lattice_lengths_A": [4.593, 12.852, 5.215], "face": "(010)", "cells_in_the_ending": 1, "outer_planes_before_relaxing": "Tl, I at 0.4 Å", "on_the_relaxed_bare_face": "each element's outermost atom lies at a depth of 0.0 Å for Tl and 0.3 Å for I", "hse06_gap_eV": 2.14, "r2scan_rvv10_gap_without_spin_orbit_coupling_eV": 2.4, "spin_orbit_coupling_included": true, "bare_ionisation_energy_eV": 5.27, "bare_electron_affinity_eV": 3.13}, "film": {"formula": "HfTe2", "space_group": "P-3m1", "lattice_lengths_A": [3.964, 3.964, 6.768], "face": "(0001)", "cells_in_the_ending": 1, "outer_planes_before_relaxing": "Te, Hf at 1.7 Å", "on_the_relaxed_bare_face": "each element's outermost atom lies at a depth of 0.0 Å for Te and 1.7 Å for Hf", "note": "The lattice lengths are the unstrained crystal's, and the bare levels the strained film's.", "bare_work_function_eV": 4.86}, "fit": "7 cells of HfTe₂(0001) on 4 of TlI(010), with [1-540] along [001], in 95.8 Å² and 90 atoms; the film is strained by +1.1% and −0.5% in the plane and −0.2% along its normal", "values": {"electron_barrier_eV": 1.66, "hole_barrier_eV": 0.48, "work_of_separation_J_per_m2": 0.3, "shortest_distance_across_A": 3.68, "interface_dipole_eV": 0.07}, "standard_errors": {}, "definitions": {"electron_barrier_eV": "The substrate's conduction edge less the Fermi level.", "hole_barrier_eV": "The Fermi level less the substrate's valence edge.", "work_of_separation_J_per_m2": "The energy to part the interface into two relaxed slabs, with the film still strained.", "shortest_distance_across_A": "The shortest distance between an atom of the substrate and one of the film.", "interface_dipole_eV": "How far joining raises the film's levels against the substrate's, from where a common vacuum level puts them."}, "search": ["the learned potential PET-MAD, with D3's dispersion, relaxed 32 placings, and has a work of separation of 0.31 J/m² for this one", "TlI ends, before relaxing and in one cell of its face, in Tl, I at 0.4 Å", "HfTe₂ ends, before relaxing and in one cell of its face, in Te, Hf at 1.7 Å"], "other_endings": [], "bonding": "shortest distance across 3.68 Å (Te–Tl, the film's atom first); contacts within 1.17 times their covalent radii and 0.7 Å of both atoms' shortest: none", "structure": {"cell_A": [[0.0, 10.43, 0.0], [-9.185, -5.215, 0.0], [0.0, 0.0, 43.2]], "symbols": "Tl I I Tl Tl I I Tl Tl I I Tl Tl I I Tl Tl I I Tl Tl I I Tl Tl I I Tl Tl I I Tl Tl I I Tl Tl I I Tl Tl I I Tl Tl I I Tl Te Hf Te Te Hf Te Te Hf Te Te Hf Te Te Hf Te Te Hf Te Te Hf Te Te Hf Te Te Hf Te Te Hf Te Te Hf Te Te Hf Te Te Hf Te Te Hf Te", "substrate_atoms": 48, "positions_from_the_learned_potential_A": [[-2.3, 3.9, 6.58], [-0.01, 1.3, 6.94], [-2.29, 3.92, 9.89], [-9.18, -3.91, 10.25], [-0.0, 3.91, 12.99], [-2.3, 1.3, 13.39], [-4.59, 3.91, 16.31], [-2.3, 1.3, 16.71], [-2.29, 3.91, 19.46], [-9.18, -3.91, 19.8], [-2.31, 3.92, 22.73], [-9.16, -3.92, 23.16], [-2.3, 9.11, 6.58], [-0.01, 6.52, 6.94], [-2.29, -1.3, 9.89], [-9.18, 1.31, 10.25], [-0.0, 9.13, 12.99], [-2.3, 6.52, 13.39], [-4.59, -1.3, 16.31], [-2.3, 6.52, 16.71], [-2.29, 9.13, 19.47], [-9.18, 1.31, 19.79], [-2.3, -1.3, 22.75], [-0.04, 6.54, 23.15], [-6.89, -1.32, 6.58], [-4.6, 6.52, 6.94], [-6.88, -1.3, 9.89], [-4.59, 6.52, 10.25], [-4.59, -1.3, 12.99], [-6.89, -3.91, 13.39], [-9.19, -1.3, 16.31], [-6.89, -3.91, 16.71], [-6.88, -1.3, 19.47], [-4.59, 6.52, 19.8], [-6.87, -1.29, 22.76], [-4.6, 6.51, 23.17], [-6.89, 3.9, 6.58], [-4.6, 1.3, 6.94], [-6.88, 3.92, 9.89], [-4.59, 1.31, 10.25], [-4.59, 3.91, 12.99], [-6.89, 1.3, 13.39], [-9.19, 3.91, 16.31], [-6.89, 1.3, 16.71], [-6.89, 3.91, 19.45], [-4.59, 1.31, 19.8], [-6.9, 3.91, 22.73], [-4.59, 1.31, 23.16], [-0.93, 4.62, 36.62], [-0.49, 6.86, 34.87], [-7.92, 0.17, 33.13], [-0.92, 4.66, 29.83], [-0.48, 6.91, 28.09], [-7.9, 0.2, 26.35], [-3.56, 1.64, 36.62], [-3.11, 3.88, 34.87], [-1.36, 2.41, 33.13], [-3.54, 1.67, 29.84], [-3.11, 3.92, 28.09], [-1.36, 2.44, 26.35], [-8.8, -4.32, 36.62], [-8.36, -2.08, 34.87], [-6.61, -3.55, 33.13], [-8.8, -4.29, 29.83], [-8.36, -2.04, 28.09], [-6.61, -3.53, 26.33], [-6.18, -1.34, 36.62], [-5.74, 0.9, 34.87], [-3.98, -0.57, 33.13], [-6.17, -1.31, 29.83], [-5.72, 0.94, 28.1], [-3.98, -0.55, 26.34], [-2.24, 8.35, 36.62], [-1.8, 0.16, 34.87], [-0.05, 9.11, 33.13], [-2.24, 8.38, 29.83], [-1.79, 0.18, 28.09], [-0.04, 9.14, 26.32], [-7.49, 2.39, 36.62], [-7.05, 4.63, 34.87], [-5.29, 3.15, 33.13], [-7.48, 2.42, 29.84], [-7.05, 4.65, 28.09], [-5.28, 3.19, 26.34], [-4.87, 5.37, 36.62], [-4.43, 7.61, 34.87], [-2.67, 6.13, 33.13], [-4.87, 5.4, 29.83], [-4.42, 7.64, 28.08], [-2.65, 6.16, 26.33]], "relaxed_positions_A": [[-2.3, 3.9, 6.58], [-0.01, 1.3, 6.94], [-2.29, 3.92, 9.89], [-9.18, -3.91, 10.25], [0.0, 3.91, 12.99], [-2.3, 1.3, 13.39], [-4.59, 3.91, 16.31], [-2.3, 1.3, 16.71], [-2.29, 3.91, 19.42], [-9.18, -3.91, 19.84], [-2.29, 3.91, 22.73], [-9.14, -3.93, 23.13], [-2.3, 9.11, 6.58], [-0.01, 6.52, 6.94], [-2.29, -1.3, 9.89], [-9.18, 1.31, 10.25], [0.0, 9.13, 12.99], [-2.3, 6.52, 13.39], [-4.59, -1.3, 16.31], [-2.3, 6.52, 16.71], [-2.29, 9.13, 19.43], [-9.18, 1.3, 19.81], [-2.3, -1.31, 22.76], [-0.04, 6.54, 23.1], [-6.89, -1.32, 6.58], [-4.6, 6.52, 6.94], [-6.88, -1.3, 9.89], [-4.59, 6.52, 10.25], [-4.59, -1.3, 12.99], [-6.89, -3.91, 13.39], [-9.19, -1.3, 16.31], [-6.89, -3.91, 16.71], [-6.88, -1.3, 19.44], [-4.59, 6.52, 19.83], [-6.87, -1.3, 22.76], [-4.6, 6.51, 23.12], [-6.89, 3.9, 6.58], [-4.6, 1.3, 6.94], [-6.88, 3.92, 9.89], [-4.59, 1.31, 10.25], [-4.59, 3.91, 12.99], [-6.89, 1.3, 13.39], [-9.19, 3.91, 16.31], [-6.89, 1.3, 16.71], [-6.89, 3.91, 19.41], [-4.59, 1.3, 19.83], [-6.9, 3.9, 22.73], [-4.58, 1.32, 23.11], [-0.94, 4.63, 36.59], [-0.5, 6.86, 34.84], [-7.93, 0.18, 33.1], [-0.93, 4.66, 29.82], [-0.48, 6.91, 28.08], [-7.9, 0.2, 26.35], [-3.57, 1.65, 36.59], [-3.13, 3.88, 34.84], [-1.37, 2.41, 33.1], [-3.55, 1.68, 29.83], [-3.11, 3.92, 28.09], [-1.36, 2.44, 26.35], [-8.82, -4.32, 36.59], [-8.38, -2.08, 34.84], [-6.62, -3.55, 33.1], [-8.8, -4.29, 29.82], [-8.36, -2.04, 28.08], [-6.61, -3.53, 26.32], [-6.19, -1.33, 36.59], [-5.75, 0.9, 34.84], [-4.0, -0.57, 33.1], [-6.18, -1.31, 29.82], [-5.73, 0.94, 28.09], [-3.98, -0.55, 26.34], [-2.26, 8.35, 36.59], [-1.81, 0.16, 34.84], [-0.06, 9.12, 33.1], [-2.24, 8.38, 29.82], [-1.8, 0.19, 28.08], [-0.04, 9.14, 26.32], [-7.51, 2.39, 36.59], [-7.06, 4.63, 34.84], [-5.31, 3.16, 33.1], [-7.49, 2.43, 29.83], [-7.05, 4.66, 28.08], [-5.28, 3.18, 26.34], [-4.88, 5.37, 36.59], [-4.44, 7.61, 34.84], [-2.68, 6.14, 33.1], [-4.86, 5.41, 29.82], [-4.42, 7.64, 28.07], [-2.65, 6.16, 26.33]], "largest_force_eV_per_A": 0.025}, "notes_on_the_results": {"warnings": ["HfTe₂ has few states at its Fermi level, which its faces, strain or doping can therefore move, and it's calculated without spin–orbit coupling.", "The comparison with measurements had no search of the whole zone, and took every spin–orbit shift from r²SCAN, so it doesn't test how the edges of TlI are found here."]}, "run_times": ["structure search with the learned potential PET-MAD and D3 (90 atoms): 88 s on 16 vCPUs (AMD EPYC).", "r²SCAN+rVV10 potentials and edges of a bulk crystal in our DFT code (4 atoms): 6 s on 16 vCPUs (AMD EPYC).", "HSE06 band edges of a bulk crystal in our DFT code (4 atoms): 13 s on 16 vCPUs (AMD EPYC).", "r²SCAN+rVV10 relaxation of a slab in our DFT code, 3 runs (42 to 90 atoms): 24 to 158 s each on 16 vCPUs (AMD EPYC).", "r²SCAN+rVV10 single point of a slab in our DFT code (90 atoms): 266 s on 60 vCPUs (Intel Xeon).", "r²SCAN+rVV10 single point of a slab in our DFT code, 2 runs (42 to 48 atoms): 106 to 160 s each on 16 vCPUs (AMD EPYC).", "HSE06 band edges of TlI, at listed points and over the zone, in our DFT code (4 atoms): 14 s on 16 vCPUs (Intel Xeon).", "HSE06 band edges of TlI over the zone, without and with spin–orbit coupling, each started from r²SCAN, in our DFT code (4 atoms): 87 s on 16 vCPUs (Intel Xeon)."]}